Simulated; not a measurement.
{"material": "amorphous Si₈₄Ti₁₀Y₆ oxynitride with 28% N", "family": "silicate, aluminate and oxynitride glasses", "design": {"Al": 0, "Mg": 0, "Sr": 0, "La": 0, "Y": 6, "Sc": 0, "Ta": 0, "Ti": 10, "nitrogen": 28}, "nominal_atomic_percent": {"Si": 30.79, "Ti": 3.67, "Y": 2.2, "O": 45.61, "N": 17.74}, "method": "One small cell of this glass, which a learned potential quenched from the melt. r²SCAN in the DFT code relaxed the atoms without spin, in a cell whose volume the potential had set, and HSE06 was run on the result. A gap lies between a cell's highest filled and lowest empty levels at Γ, so tail and defect states count. The formation energy is from the elements' crystals and O₂ and N₂ molecules, with no correction. The quench is many orders of magnitude faster than any real melt's, and the glass has no hydrogen or pores, so a deposited film may be denser or lighter. This composition may crystallise, unmix or lose nitrogen when it is really melted.", "check_against_measurements": "None of these values has been checked against measurements.", "atoms_in_the_cell": {"N": 14, "O": 36, "Si": 24, "Ti": 3, "Y": 2}, "shows_crystalline_order": false, "formation_energy_ev_per_atom": -2.378, "r2scan_gap_ev": 2.22, "hse06_gap_ev": 3.334, "relaxation": {"converged": true, "steps": 7, "energy_change_ev": -0.155, "largest_force_left_ev_per_angstrom": 0.036}, "structure_from_the_learned_potential": {"cubic_cell_side_angstrom": 10.177, "positions_angstrom": {"N": [[6.07, 5.111, 5.869], [1.373, 2.861, 7.664], [7.276, 8.739, 5.434], [6.124, 7.278, 7.713], [2.226, 3.857, 2.27], [8.599, 0.738, 3.889], [8.79, 7.184, 3.785], [3.29, 0.797, 7.971], [6.074, 6.49, 2.965], [3.618, 8.128, 8.082], [5.33, 7.569, 0.365], [10.073, 2.57, 3.024], [9.735, 7.656, 9.348], [4.799, 4.652, 1.134]], "O": [[4.741, 2.28, 9.751], [8.057, 5.612, 0.097], [4.487, 2.364, 2.714], [1.065, 0.885, 6.111], [5.461, 9.895, 9.111], [7.377, 3.209, 4.146], [0.435, 5.135, 3.907], [2.725, 5.227, 7.134], [1.802, 8.5, 0.825], [9.488, 2.771, 5.678], [1.802, 3.164, 4.944], [9.612, 3.54, 9.98], [9.909, 0.149, 1.383], [10.139, 6.16, 1.538], [5.298, 4.779, 8.626], [3.468, 9.267, 2.699], [0.798, 0.198, 8.766], [3.453, 6.696, 2.103], [8.13, 7.79, 1.316], [2.038, 4.619, 9.662], [7.758, 4.699, 7.975], [6.98, 3.315, 10.096], [5.891, 0.773, 4.254], [4.994, 9.531, 6.407], [1.91, 2.002, 10.171], [0.181, 5.276, 7.997], [2.548, 9.094, 5.79], [4.722, 7.223, 5.302], [4.392, 4.648, 3.896], [10.052, 8.861, 5.443], [1.337, 7.581, 3.275], [1.117, 0.124, 3.642], [5.661, 1.946, 7.248], [1.209, 7.423, 7.174], [8.877, 6.969, 6.688], [6.813, 9.11, 2.879]], "Si": [[5.18, 8.159, 9.009], [5.409, 5.847, 4.491], [1.845, 1.468, 8.621], [8.776, 7.891, 5.366], [3.952, 3.864, 2.44], [2.554, 8.041, 2.227], [10.021, 6.856, 7.842], [6.343, 5.471, 7.512], [1.132, 3.695, 3.542], [0.094, 6.523, 3.139], [0.86, 2.477, 6.094], [1.612, 4.502, 8.099], [4.922, 1.212, 8.476], [7.41, 7.549, 2.749], [7.185, 10.013, 4.233], [5.416, 3.795, 9.94], [9.046, 6.79, 0.469], [1.151, 9.77, 5.179], [8.196, 4.208, 9.494], [8.753, 2.463, 4.225], [5.857, 8.155, 6.244], [3.517, 9.557, 7.093], [4.961, 6.404, 1.487], [10.009, 0.804, 2.864]], "Ti": [[2.891, 7.009, 6.777], [1.164, 3.521, 0.634], [0.42, 9.268, 10.157]], "Y": [[5.573, 2.831, 5.219], [5.002, 0.338, 2.171]]}}, "structure_relaxed_by_dft": {"cubic_cell_side_angstrom": 10.177, "positions_angstrom": {"N": [[6.059, 5.096, 5.854], [1.356, 2.87, 7.681], [7.27, 8.725, 5.421], [6.122, 7.259, 7.686], [2.22, 3.812, 2.264], [8.612, 0.738, 3.918], [8.795, 7.201, 3.779], [3.313, 0.813, 7.948], [6.059, 6.498, 2.946], [3.63, 8.117, 8.036], [5.299, 7.496, 0.306], [10.059, 2.576, 3.029], [9.748, 7.661, 9.354], [4.805, 4.614, 1.142]], "O": [[4.768, 2.248, 9.749], [8.065, 5.603, 0.094], [4.465, 2.392, 2.832], [1.002, 0.91, 6.143], [5.472, 9.864, 9.061], [7.355, 3.198, 4.111], [0.442, 5.142, 3.893], [2.734, 5.268, 7.222], [1.829, 8.542, 0.833], [9.457, 2.818, 5.676], [1.771, 3.181, 4.966], [9.628, 3.536, 9.972], [9.909, 0.14, 1.401], [10.136, 6.205, 1.537], [5.31, 4.75, 8.618], [3.499, 9.242, 2.712], [0.836, 0.166, 8.781], [3.431, 6.675, 2.061], [8.108, 7.795, 1.302], [2.041, 4.581, 9.699], [7.764, 4.682, 7.976], [6.997, 3.305, 10.093], [5.909, 0.768, 4.283], [5.002, 9.534, 6.405], [1.929, 1.966, 10.16], [0.198, 5.302, 8.012], [2.53, 9.149, 5.786], [4.71, 7.229, 5.281], [4.354, 4.698, 3.898], [10.033, 8.878, 5.453], [1.36, 7.577, 3.28], [1.121, 0.147, 3.661], [5.693, 1.933, 7.244], [1.195, 7.441, 7.127], [8.883, 6.964, 6.69], [6.834, 9.134, 2.868]], "Si": [[5.204, 8.13, 8.982], [5.407, 5.862, 4.487], [1.855, 1.455, 8.599], [8.769, 7.883, 5.368], [3.942, 3.877, 2.457], [2.568, 8.033, 2.228], [10.033, 6.88, 7.84], [6.351, 5.453, 7.501], [1.127, 3.69, 3.54], [0.101, 6.535, 3.13], [0.812, 2.506, 6.109], [1.606, 4.509, 8.138], [4.964, 1.198, 8.461], [7.398, 7.557, 2.74], [7.201, 10.004, 4.234], [5.432, 3.776, 9.932], [9.037, 6.793, 0.461], [1.122, 9.8, 5.197], [8.21, 4.196, 9.491], [8.736, 2.47, 4.225], [5.847, 8.148, 6.223], [3.516, 9.562, 7.072], [4.949, 6.376, 1.46], [10.008, 0.805, 2.88]], "Ti": [[2.884, 7.011, 6.765], [1.16, 3.475, 0.628], [0.429, 9.276, 0.002]], "Y": [[5.569, 2.843, 5.212], [4.998, 0.383, 2.251]]}}, "run_times": ["a learned potential's quench at 7 K/ps in LAMMPS, 4 melts to a run, 4 runs (401 atoms): 3,124 to 5,419 s each on 4 vCPUs (AMD EPYC).", "a learned potential's quench of 6 small cells in LAMMPS (79 atoms): 187 s on 4 vCPUs (AMD EPYC).", "r²SCAN relaxation, 6 runs (79 to 82 atoms): 28 to 158 s each on 16 vCPUs (AMD EPYC, Intel Xeon).", "r²SCAN single point, 6 runs (79 to 82 atoms): 7 to 11 s each on 16 vCPUs (Intel Xeon).", "HSE06 single point, 6 runs (79 to 82 atoms): 19 to 37 s each on 16 vCPUs (Intel Xeon)."]}